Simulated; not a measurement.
{"material": "F-43m GaSb(110) on Fddd Ag₂SeO₄(011)", "family": "junctions of semiconductors and insulators", "design": {"substrate": "Ag2SeO4", "film": "GaSb", "fit": 1}, "method": "One abrupt interface between two stoichiometric slabs in vacuum, at 0 K, with the film strained to the substrate. Indices are on the axes of each space group's standard setting. Each crystal was relaxed beforehand in r²SCAN+rVV10 in VASP. The learned potential PET-MAD ranked its faces and endings, and with D3 chose the arrangement, and but for magnetic metals and some other magnets set the film's thinning and inner displacements and each slab's far face, which DFT holds as they are. r²SCAN+rVV10 in our DFT code (PAW, 480 eV, dipole correction) relaxed up to 6 Å on each side of the interface, and the same atoms of each slab alone, for up to three pairs of endings. The values are those of the pair with the highest work of separation less the cost of its two cuts, which is the potential's less what the bare slabs gain in DFT. Band edges are those of the unstrained bulk crystals in HSE06, plus any spin–orbit shift from r²SCAN in VASP, lined up by the atoms' potentials in each slab's middle, and followed to the interface along any field there.", "check_against_measurements": {"summary": "The valence offsets were compared with published measurements on 103 pairs, whatever face was measured, and the conduction offsets on 40, many of them derived from measured gaps. They were 0.91 and 0.93 eV off (root mean square). Half of the valence offsets were within 0.38 eV, but 19 missed by over 1 eV, and the worst by 3.9 eV. Sorted afterwards, those with a face that is said to be made neutral by a partly filled plane, or with a warning of a field, did no better than predicting no change, and those with a gap of over 6 eV were about 1.2 eV off. The work and the dipole are unchecked. About a fifth of the library was added after this comparison: most of its magnets, ordered alloys and semimetals, every crystal of over 24 atoms, and those with Pr, Nd or a noble gas.", "properties": {"valence offset": {"bar": "missed, with a mean error in a change of 0.92 eV, against a bar of 0.35 and 1.76 for predicting no change", "least_change_taken_as_resolved": "0.95 eV"}, "conduction offset": {"bar": "missed, with a mean error in a change of 0.70 eV, against a bar of 0.35 and 1.42 for predicting no change", "least_change_taken_as_resolved": "0.95 eV"}}}, "known_limit": "Our DFT code often warns that a k-mesh, which is shifted off Γ, lacks the crystal's symmetry. For 107 bulk crystals with that warning, the HSE06 gaps were within 0.1 eV of VASP's. Its effect on the slabs is untested.", "warnings": ["Nothing tests how far the two crystals would react in time, or whether this interface could be grown. Other faces, endings or oxygen contents can give very different values."], "caution": "Some of these results are doubtful; see the notes after them.", "substrate": {"formula": "Ag2SeO4", "space_group": "Fddd", "lattice_lengths_A": [5.957, 10.39, 12.924], "face": "(011)", "cells_in_the_ending": 1, "outer_planes_before_relaxing": "Ag₂O₂, Se₂O₂ at 1.4 Å, O₂ at 1.7 Å, Ag₂O₂ at 2.9 Å", "on_the_relaxed_bare_face": "each element's outermost atom lies at a depth of 0.0 Å for O, 0.5 Å for Ag and 1.3 Å for Se", "hse06_gap_eV": 2.03, "r2scan_rvv10_gap_without_spin_orbit_coupling_eV": 0.72, "spin_orbit_coupling_included": true, "bare_ionisation_energy_eV": 7.09, "bare_electron_affinity_eV": 5.06}, "film": {"formula": "GaSb", "space_group": "F-43m", "lattice_lengths_A": [6.11, 6.11, 6.11], "face": "(110)", "cells_in_the_ending": 1, "outer_planes_before_relaxing": "GaSb, GaSb at 2.2 Å", "on_the_relaxed_bare_face": "each element's outermost atom lies at a depth of 0.0 Å for Sb and 0.8 Å for Ga", "note": "The lattice lengths are the unstrained crystal's, and the bare levels the strained film's.", "hse06_gap_eV": 0.61, "r2scan_rvv10_gap_without_spin_orbit_coupling_eV": 0.49, "spin_orbit_coupling_included": true, "bare_ionisation_energy_eV": 4.47, "bare_electron_affinity_eV": 3.85}, "fit": "2 cells of GaSb(110) on 1 of Ag₂SeO₄(011), with [001] along [100], in 49.4 Å² and 128 atoms; the film is strained by −2.5% and −4.0% in the plane and +2.0% along its normal", "values": {"valence_offset_eV": 1.94, "conduction_offset_eV": 0.52, "work_of_separation_J_per_m2": 0.91, "shortest_distance_across_A": 2.01, "interface_dipole_eV": -0.69, "alignment": "staggered (type II), with the lower conduction edge in Ag₂SeO₄ and the higher valence edge in GaSb"}, "standard_errors": {"valence_offset_eV": 0.2, "conduction_offset_eV": 0.2, "interface_dipole_eV": 0.2}, "definitions": {"valence_offset_eV": "The film's valence edge less the substrate's.", "conduction_offset_eV": "The film's conduction edge less the substrate's.", "work_of_separation_J_per_m2": "The energy to part the interface into two relaxed slabs, with the film still strained.", "shortest_distance_across_A": "The shortest distance between an atom of the substrate and one of the film.", "interface_dipole_eV": "How far joining raises the film's levels against the substrate's, from where a common vacuum level puts them.", "standard_errors": "Rough allowances for tied endings, a field in a slab, charge in r²SCAN's bands or a semimetal's gap on the k-mesh. They aren't statistical, and leave out the method's own error."}, "search": ["the learned potential PET-MAD, with D3's dispersion, relaxed 32 placings, and has a work of separation of 0.92 J/m² for this one", "Ag₂SeO₄ ends, before relaxing and in one cell of its face, in Ag₂O₂, Se₂O₂ at 1.4 Å, O₂ at 1.7 Å, Ag₂O₂ at 2.9 Å", "GaSb ends, before relaxing and in one cell of its face, in GaSb, GaSb at 2.2 Å"], "other_endings": [], "bonding": "shortest distance across 2.01 Å (Ga–O, the film's atom first); contacts within 1.17 times their covalent radii and 0.7 Å of both atoms' shortest: Ga–O 4.0 per nm² at 2.01–2.03 Å, Sb–Ag 6.1 per nm² at 2.65–2.88 Å", "structure": {"cell_A": [[5.957, 0.0, 0.0], [0.0, 8.291, 0.0], [0.0, 0.0, 60.48]], "symbols": "Ag Ag O O O O Se Se O O O O Ag Ag Ag Ag O O O O Se Se O O O O Ag Ag Ag Ag O O O O Se Se O O O O Ag Ag Ag Ag O O O O Se Se O O O O Ag Ag Ag Ag O O O O Se Se O O O O Ag Ag Ag Ag O O O O Se Se O O O O Ag Ag Ga Sb Ga Sb Ga Sb Ga Sb Ga Sb Ga Sb Ga Sb Ga Sb Ga Sb Ga Sb Ga Sb Ga Sb Ga Sb Ga Sb Ga Sb Ga Sb Ga Sb Ga Sb Ga Sb Ga Sb Ga Sb Ga Sb", "substrate_atoms": 84, "positions_from_the_learned_potential_A": [[4.48, 4.5, 7.19], [2.94, 0.35, 7.19], [0.47, 3.71, 6.68], [0.99, 7.86, 6.68], [4.94, 1.06, 7.75], [2.48, 5.21, 7.74], [1.5, 3.87, 7.95], [5.93, 8.02, 7.96], [2.47, 2.54, 8.11], [4.96, 6.69, 8.12], [0.83, 8.18, 9.38], [0.65, 4.03, 9.38], [2.88, 6.81, 9.48], [4.54, 2.66, 9.48], [1.51, 1.82, 10.54], [5.94, 5.96, 10.54], [3.53, 0.47, 10.69], [3.92, 4.62, 10.68], [2.04, 6.1, 11.87], [5.4, 1.95, 11.87], [4.47, 0.58, 12.05], [2.98, 4.73, 12.05], [5.4, 7.51, 12.22], [2.04, 3.36, 12.22], [3.91, 4.85, 13.42], [3.53, 0.71, 13.42], [5.96, 3.54, 13.53], [1.49, 7.69, 13.53], [4.47, 6.81, 14.62], [2.98, 2.66, 14.62], [0.55, 5.5, 14.73], [0.94, 1.35, 14.73], [5.02, 2.84, 15.92], [2.43, 6.99, 15.92], [1.49, 5.62, 16.1], [0.0, 1.47, 16.1], [2.43, 4.25, 16.27], [5.02, 0.11, 16.27], [0.94, 1.6, 17.47], [0.55, 5.74, 17.47], [2.98, 0.29, 17.57], [4.47, 4.43, 17.57], [1.49, 3.55, 18.67], [0.0, 7.7, 18.67], [3.53, 2.24, 18.77], [3.91, 6.39, 18.77], [2.04, 7.88, 19.97], [5.4, 3.73, 19.97], [4.47, 2.36, 20.15], [2.98, 6.51, 20.15], [5.4, 1.0, 20.32], [2.04, 5.14, 20.32], [3.91, 6.63, 21.52], [3.53, 2.49, 21.52], [5.96, 5.32, 21.62], [1.49, 1.18, 21.62], [4.47, 0.3, 22.72], [2.98, 4.44, 22.72], [0.55, 7.28, 22.82], [0.94, 3.13, 22.82], [5.02, 4.62, 24.02], [2.43, 0.48, 24.02], [1.49, 7.4, 24.2], [0.0, 3.26, 24.2], [2.43, 6.03, 24.37], [5.02, 1.89, 24.37], [0.92, 3.34, 25.58], [0.52, 7.5, 25.56], [3.04, 2.2, 25.6], [4.43, 6.2, 25.74], [1.2, 5.35, 26.75], [5.82, 1.11, 26.64], [3.44, 4.26, 26.98], [4.26, 7.67, 27.78], [2.19, 1.22, 27.69], [5.63, 4.8, 28.54], [4.31, 3.86, 28.33], [2.82, 8.15, 28.42], [4.73, 2.27, 28.29], [1.69, 6.96, 28.36], [2.98, 0.28, 30.05], [3.25, 4.08, 29.68], [0.01, 0.14, 29.48], [1.37, 2.64, 29.59], [4.49, 4.19, 52.99], [5.8, 2.12, 53.8], [1.0, 2.13, 51.4], [2.57, 4.2, 51.24], [4.03, 0.04, 49.06], [5.59, 2.12, 49.11], [1.04, 2.11, 46.88], [2.59, 0.04, 46.88], [4.02, 0.04, 44.68], [5.56, 2.11, 44.68], [1.04, 2.11, 42.48], [2.59, 0.04, 42.48], [4.02, 0.04, 40.27], [5.56, 2.11, 40.27], [1.04, 2.11, 38.07], [2.59, 0.04, 38.07], [4.02, 0.04, 35.87], [5.56, 2.12, 35.89], [1.06, 2.13, 33.7], [2.55, 0.02, 33.71], [4.12, 8.18, 31.62], [5.6, 2.09, 31.55], [4.49, 0.04, 52.99], [5.8, 6.26, 53.8], [1.0, 6.27, 51.4], [2.57, 0.05, 51.24], [4.03, 4.19, 49.06], [5.59, 6.26, 49.11], [1.04, 6.26, 46.88], [2.59, 4.18, 46.88], [4.02, 4.19, 44.68], [5.56, 6.26, 44.68], [1.04, 6.26, 42.48], [2.59, 4.18, 42.48], [4.02, 4.19, 40.27], [5.56, 6.26, 40.27], [1.04, 6.26, 38.07], [2.59, 4.18, 38.07], [3.99, 4.19, 35.83], [5.55, 6.25, 35.89], [0.92, 6.29, 33.62], [2.55, 4.24, 33.62], [4.13, 4.24, 31.48], [5.8, 6.21, 31.24]], "relaxed_positions_A": [[4.48, 4.5, 7.19], [2.94, 0.35, 7.19], [0.47, 3.71, 6.68], [0.99, 7.86, 6.68], [4.94, 1.06, 7.75], [2.48, 5.21, 7.74], [1.5, 3.87, 7.95], [5.93, 8.02, 7.96], [2.47, 2.54, 8.11], [4.96, 6.69, 8.12], [0.83, 8.18, 9.38], [0.65, 4.03, 9.38], [2.88, 6.81, 9.48], [4.54, 2.66, 9.48], [1.51, 1.82, 10.54], [5.94, 5.96, 10.54], [3.53, 0.47, 10.69], [3.92, 4.62, 10.68], [2.04, 6.1, 11.87], [5.4, 1.95, 11.87], [4.47, 0.58, 12.05], [2.98, 4.73, 12.05], [5.4, 7.51, 12.22], [2.04, 3.36, 12.22], [3.91, 4.85, 13.42], [3.53, 0.71, 13.42], [5.96, 3.54, 13.53], [1.49, 7.69, 13.53], [4.47, 6.81, 14.62], [2.98, 2.66, 14.62], [0.55, 5.5, 14.73], [0.94, 1.35, 14.73], [5.02, 2.84, 15.92], [2.43, 6.99, 15.92], [1.49, 5.62, 16.1], [0.0, 1.47, 16.1], [2.43, 4.25, 16.27], [5.02, 0.11, 16.27], [0.94, 1.6, 17.47], [0.55, 5.74, 17.47], [2.98, 0.29, 17.57], [4.47, 4.43, 17.57], [1.49, 3.55, 18.67], [0.0, 7.7, 18.67], [3.53, 2.24, 18.77], [3.91, 6.39, 18.77], [2.04, 7.88, 19.97], [5.4, 3.73, 19.97], [4.47, 2.36, 20.15], [2.98, 6.51, 20.15], [5.4, 1.0, 20.32], [2.04, 5.14, 20.32], [3.91, 6.63, 21.52], [3.53, 2.49, 21.52], [5.96, 5.32, 21.62], [1.49, 1.18, 21.62], [4.47, 0.3, 22.72], [2.98, 4.44, 22.72], [0.55, 7.28, 22.82], [0.94, 3.13, 22.82], [5.02, 4.62, 24.02], [2.43, 0.48, 24.02], [1.49, 7.4, 24.2], [0.0, 3.26, 24.2], [2.43, 6.03, 24.37], [5.02, 1.89, 24.37], [0.93, 3.35, 25.57], [0.51, 7.51, 25.53], [3.07, 2.2, 25.62], [4.42, 6.21, 25.77], [1.17, 5.33, 26.78], [5.92, 1.13, 26.71], [3.39, 4.28, 26.94], [4.34, 7.71, 27.72], [2.24, 1.21, 27.64], [5.55, 4.91, 28.47], [4.28, 3.91, 28.3], [2.88, 8.16, 28.38], [4.75, 2.34, 28.25], [1.79, 6.94, 28.3], [3.03, 0.3, 30.0], [3.23, 4.09, 29.64], [0.1, 0.06, 29.52], [1.44, 2.57, 29.65], [4.46, 4.19, 52.99], [5.77, 2.12, 53.8], [0.97, 2.13, 51.4], [2.54, 4.2, 51.24], [4.0, 0.05, 49.06], [5.56, 2.12, 49.11], [1.01, 2.12, 46.88], [2.55, 0.04, 46.88], [3.99, 0.05, 44.68], [5.53, 2.12, 44.68], [1.01, 2.12, 42.47], [2.55, 0.04, 42.47], [3.99, 0.05, 40.27], [5.53, 2.12, 40.27], [1.01, 2.12, 38.07], [2.55, 0.04, 38.06], [3.99, 0.04, 35.86], [5.53, 2.12, 35.87], [1.04, 2.13, 33.69], [2.52, 0.01, 33.69], [4.13, 8.18, 31.62], [5.58, 2.08, 31.52], [4.46, 0.05, 52.99], [5.77, 6.27, 53.8], [0.97, 6.28, 51.4], [2.54, 0.06, 51.24], [4.0, 4.2, 49.06], [5.56, 6.27, 49.11], [1.01, 6.26, 46.88], [2.55, 4.19, 46.88], [3.99, 4.19, 44.68], [5.53, 6.26, 44.68], [1.01, 6.26, 42.47], [2.55, 4.19, 42.47], [3.99, 4.19, 40.27], [5.53, 6.26, 40.27], [1.01, 6.26, 38.07], [2.55, 4.19, 38.06], [3.97, 4.19, 35.83], [5.53, 6.25, 35.88], [0.91, 6.28, 33.63], [2.54, 4.24, 33.61], [4.11, 4.23, 31.47], [5.78, 6.19, 31.26]], "largest_force_eV_per_A": 0.022}, "notes_on_the_results": {"warnings": ["In r²SCAN's narrower gaps the two crystals' bands overlap, so charge that passes between them may make the offsets too small.", "The joined cell has rearranged, moving an atom of Ag in Ag₂SeO₄ by 1.3 Å, and another search could end elsewhere."]}, "run_times": ["structure search with the learned potential PET-MAD and D3 (128 atoms): 379 s on 16 vCPUs (AMD EPYC).", "r²SCAN+rVV10 potentials and edges of a bulk crystal in our DFT code, 2 runs (2 to 14 atoms): 4 to 7 s each on 16 vCPUs (AMD EPYC).", "HSE06 band edges of a bulk crystal in our DFT code, 2 runs (2 to 14 atoms): 8 to 20 s each on 16 vCPUs (AMD EPYC).", "r²SCAN+rVV10 relaxation of a slab in our DFT code, 3 runs (44 to 128 atoms): 43 to 413 s each on 16 vCPUs (AMD EPYC, Intel Xeon).", "r²SCAN+rVV10 single point of a slab in our DFT code, 3 runs (44 to 128 atoms): 69 to 154 s each on 16 vCPUs (AMD EPYC, Intel Xeon)."]}